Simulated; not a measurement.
{"formula": "Pt4AlSi", "space_group": "P4/mmm", "property": "plasma frequency and Fermi velocity", "method": {"name": "r²SCAN", "program": "The DFT code and BoltzTraP2 26.3.1", "known_error": "In our tests on 28 metals, its plasma frequencies missed the measured ones by 13% in the median and were mostly too high, most of all in the magnets Fe and FeSn, at 1.7 and 2.6 times the measured."}, "notes": ["BoltzTraP2 interpolated the bands from 1305 irreducible k-points. The sums over the Fermi surface are at 300 K, without spin–orbit coupling. The plasma frequency is Drude's, unscreened. All electrons are taken to have one mean free path λ, which isn't calculated. Correlations that make electrons heavier are left out."], "values": {"plasma_frequency_eV": 6.34, "rms_fermi_velocity_1e5_m_per_s": 13.3, "resistivity_times_mean_free_path_1e-16_ohm_m2": 16.8, "lowest_plasma_frequency_eV": 6.32, "highest_plasma_frequency_eV": 6.35, "resistivity_times_mean_free_path_along_best_axis_1e-16_ohm_m2": 16.8, "resistivity_times_mean_free_path_along_worst_axis_1e-16_ohm_m2": 16.8}, "structure": {"cell": {"a": 4.045, "c": 5.736}, "sites": [["Pt", "4i", 0, 0.5, 0.2553], ["Al", "1a", 0, 0, 0], ["Si", "1d", 0.5, 0.5, 0.5]], "relaxed_in": "r²SCAN", "starting_structure": "a guess, made by putting other elements into another crystal's structure, and relaxing or resizing it with learned potentials"}, "ground_state": {"method": "r²SCAN", "program": "dft", "energy_above_hull_meV_per_atom": 0, "magnetic_order": "none"}, "notes_on_the_results": {"notes": ["The plasma frequency is 6.35 eV in the ab plane and 6.32 along c, with a root mean square of 6.34. On their own k-mesh, these sums have 0.14 states per eV and atom at the Fermi level."]}, "run_times": {"this_property": ["r²SCAN single point with band energies, 5 runs (6 atoms, 490 k-points): from 12 s (bands at 90 k-points) to 24 s (bands at 320 k-points) on 4 vCPUs, summing to 82 s.", "r²SCAN single point with band energies, 2 runs (6 atoms, 490 k-points): 9 s (bands at 486 k-points) and 19 s (bands at 1,305 k-points) on 16 vCPUs (AMD EPYC).", "BoltzTraP2, band interpolation and Boltzmann transport, 4 runs (6 atoms, 6 bands): from 9 s (90 irreducible k-points) to 19 s (1,305 irreducible k-points) on 4 vCPUs (AMD EPYC), summing to 50 s.", "Together these used 16 vCPU-minutes."]}}